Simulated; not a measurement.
{"formula": "RaBi2O4", "space_group": "C2/m", "property": "orbital make-up of the electronic states", "method": {"name": "r²SCAN+rVV10, with Löwdin's projections of the states", "program": "our DFT code", "known_error": "In our tests on 61 crystals, our DFT code and VASP agreed within 0.05 eV on a centre and 1 point on a share nine times in ten, but another choice of orbitals often changes a share by 10 to 60% of itself, and typically moves a centre by 0.1 eV, or by 0.3 for an early metal's d and 0.7 for a metal's p."}, "notes": ["Our DFT code projects the states on free atoms' orbitals, made orthogonal by Löwdin's method, and our own script averages over energy, so counts and shares are approximate.", "A shell's centre is the mean energy of the middle 80% of its filled states, over all its element's atoms, and its marks are the means around their 10% and 90% points. Its count includes its share of the bonds, so a formally empty shell has one too.", "What a shell has below the lowest energy that is counted, as in the 2s bands of N, O and F, is left out, so its count can be short.", "Energies are from the valence-band top, and states are counted down to −12 eV, or −17 for Bi 6s. A shell may have gaps between its marks, so its centre is a mean and needn't be a level. Weight in a distant band can pull a mark far out, and the centre too.", "The shares of the highest filled and the lowest empty state are means over any states that are degenerate with them. Those within 0.3 eV can differ, since a flatter band nearby can outweigh that state.", "The rest of the states lies in shells that aren't named, such as most elements' outer s, or in no orbital, as between the atoms. Most metals' empty p shells aren't projected on, so their neighbours' counts and shares take in part of that weight.", "The empty d shell of Ra is projected on for the shares, and not for the counts.", "The d shell of Ra is wide enough to take in part of the neighbours' states, so its weight in the filled states can be too high.", "These states are calculated without spin–orbit coupling, which would split Bi 6p.", "The remaining notes are on the crystal's structure and ground state.", "Nearly all the compounds of Ra from which the hull is built are copies of like elements' compounds, so a missing competing phase is likelier than usual.", "Without spin–orbit coupling, a wide gap in r²SCAN+rVV10 of an oxide of Bi is typically within about 10% of the measured edge of absorption.", "With spin–orbit coupling a gap in r²SCAN+rVV10 is usually too narrow, so it needn't be nearer the real one than the gap without."], "caution": "The crystal's structure or ground state is in some doubt; see the notes after the results.", "values": {"filled_shells": {"Bi 6s": {"electrons_per_atom": 1.6, "centre_eV": -8.15, "lower_mark_eV": -9.8, "upper_mark_eV": -1.6}, "Bi 6p": {"electrons_per_atom": 1.6, "centre_eV": -2.79, "lower_mark_eV": -4.9, "upper_mark_eV": -0.9}, "O 2p": {"electrons_per_atom": 5.1, "centre_eV": -1.73, "lower_mark_eV": -5.0, "upper_mark_eV": -0.4}}, "shares_within_0.3_eV_of_the_valence_band_top_percent": {"O 2p": 80, "Bi 6s": 8, "Bi 6p": 7, "Ra 6d": 1, "the rest": 4}, "shares_within_0.3_eV_of_the_conduction_band_bottom_percent": {"Bi 6p": 61, "O 2p": 17, "Bi 6s": 3, "Ra 6d": 1, "the rest": 18}, "shares_of_the_highest_filled_state_percent": {"O 2p": 79, "Bi 6s": 11, "Bi 6p": 6, "the rest": 4}, "shares_of_the_lowest_empty_state_percent": {"Bi 6p": 64, "O 2p": 13, "Bi 6s": 2, "Ra 6d": 2, "the rest": 19}}, "structure": {"cell": {"a": 19.815, "b": 4.47, "c": 6.186, "beta": 90.95}, "sites": [["Ra", "4i", 0.2309, 0, 0.2685], ["Bi", "4i", 0.0974, 0, 0.8204], ["Bi", "4i", 0.4316, 0, 0.7394], ["O", "4i", 0.0815, 0, 0.164], ["O", "4i", 0.1994, 0, 0.8396], ["O", "4i", 0.3405, 0, 0.5834], ["O", "4i", 0.404, 0, 0.0708]], "relaxed_in": "r²SCAN+rVV10", "starting_structure": "a guess, made by putting other elements into another crystal's structure, with its cell estimated from like compounds, by learned potentials and a fit to DFT's volumes"}, "ground_state": {"method": "r²SCAN+rVV10", "program": "our DFT code", "energy_above_hull_meV_per_atom": 0, "magnetic_order": "none"}, "notes_on_the_results": {"notes": ["The remaining notes are on the crystal's structure and ground state.", "The crystal's relaxation moved far from the starting structure."]}, "run_times": {"this_property": ["Our DFT code, r²SCAN+rVV10 single point with density of states, 2 runs (14 atoms, 144 k-points, 1,521-point k-mesh for the density of states): 52 to 55 s each on 16 vCPUs (AMD EPYC).", "Of these, the runs added for the analysis of the shells (methods run: r²SCAN+rVV10) used 14 vCPU-minutes.", "Of these, the runs added for the analysis of the band edges (methods run: r²SCAN+rVV10) used 15 vCPU-minutes.", "A calculation may also rest on runs that weren't added for it."]}}